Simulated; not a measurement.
{"title": "Al (adatom) + As (top layer) → Al (top layer) + As (adatom), on Si(001)-2×1, with its top layer of As", "sort": "incorporation of an adatom", "process": "epitaxy on Si from the vapour, or its doping, pretreatment or contamination", "equation": "Al (adatom) + As (top layer) → Al (top layer) + As (adatom)", "surface": "Si(001)-2×1, with its top layer of As: rows of dimers, eight to a cell. It is clean.", "series": [{"series": "incorporation of an adatom, as the dopant changes (crystal: Si; face: (001)-2×1; cover: none; top layers: with its top layer of As)", "what_changes": "the dopant", "here": "Al"}, {"series": "incorporation of an adatom, as the top layers change (dopant: Al; crystal: Si; face: (001)-2×1; cover: none)", "what_changes": "the top layers", "here": "with its top layer of As"}], "method": {"slab": "The slab has 7 atomic layers, and was built at the bulk's r²SCAN+rVV10 lattice constants. Its lowest two layers are held, as is the underside's ending of H. The top's reconstruction and cover were chosen, and weren't tested against others. For this record DFT relaxed all but the 64 held atoms of the slab's 145 (AlSi₉₆As₁₆H₃₂), in a periodic cell of 15.37 by 15.37 Å at 90° (2.36 nm²) that is 25 Å high.", "dft": "Plane-wave PAW DFT in our DFT code, with a cutoff of 510 eV (around which the plane waves fade out), the single k-point (0.25, 0.25), Gaussian smearing of 0.02 eV and a dipole correction. Structures were converged on r²SCAN+rVV10's own forces, to 0.03 eV/Å unless a doubt says otherwise, by our optimiser, in which a learned potential only chooses the next point. Each energy is then a single point with a search for lower electronic states, magnetic ones included. The values in HSE06-D3(BJ), rev-vdW-DF2 and RPBE are such single points on r²SCAN+rVV10's structures, and not those methods' own minima or saddles. RPBE has no dispersion term, so can put a state that dispersion binds, as it does a large adsorbed molecule, far too high.", "search": "Where a state's sites or forms were searched, that was done with the potential PET-MAD (PET-MAD-S 1.6, learned from r²SCAN without spin), with D3(BJ) added. DFT relaxed the lowest few, and its lowest is given, passing over any that were seen to have split or swapped atoms. A lower form may exist. Further starts, with the atom inside an opened dimer, were built by rule.", "warnings": "The optimiser's points go through the program's interface for dynamics, which can warn of a trajectory's energy whenever the search jumps to an unrelated structure. A real change of electronic state at a given structure shows against its single point, and is then listed as a doubt."}, "known_errors": ["This sort of energy hasn't been checked against measurements.", "On our structures, mostly of non-metals, VASP's single points repeated 133 of r²SCAN+rVV10's barriers to 0.008 eV on average (1% of their mean size), and 159 reaction energies to 0.012 eV (1%). A finer k-mesh moved such values by under 0.01 eV on average (under 1%), and by 0.17 eV at most.", "Energies are electronic ones, extrapolated to no smearing, with no zero-point, thermal or entropy terms and no spin–orbit coupling. They hold for this slab and coverage, and the slab's size wasn't varied for this case."], "doubts": ["Some of these results are doubtful; see the notes after them."], "values": [{"quantity": "incorporation energy", "definition": "The change in energy as an adatom of Al and one As atom of the top layer swap roles, which is negative where that is favoured. Each adatom is in the lowest place that was found near the site, other than those in which it enters the lattice, which can be lower, and apart from any that only this narrow cell allows. The displaced atom is kept out of the dopant's own bonds to the layer below, where it can lie lower. No path between the two was calculated.", "eV": {"r²SCAN+rVV10": 0.29, "HSE06-D3(BJ)": 0.25, "rev-vdW-DF2": 0.35, "RPBE": 0.29}, "agreement": "The slab's 3 methods with dispersion agree on the sign, and span 0.10 eV, or 34% of r²SCAN+rVV10's value. RPBE, without dispersion, has the same sign as r²SCAN+rVV10."}], "states": {"about": "All of these are r²SCAN+rVV10's, unless a key names another method. An atom's number is its place in the cell, and a bonded neighbour is any atom within about 1.3 times the sum of the covalent radii, which at a saddle can be a mere contact. Bader's charges are left out where their basins were doubtful, and on a slab with covalent bonds between like atoms, where their signs can mislead. Löwdin's are on another scale, and are too positive by the electrons that their orbitals miss, as their mean shows. Atoms' moments are Hirshfeld's. A slab's gap and edges are those of the whole thin slab at its k-points, surface states and underside included, so they aren't the material's own. Those points omit Γ, so they can overstate even the slab's gap, and serve only to compare states. The dipole is the whole cell's, and is positive where its positive end is on top.", "each": [{"state": "Al as an adatom", "formula": "AlSi₉₆As₁₆H₃₂", "forms_relaxed_by_dft": 8, "bonded_neighbours_Å": {"Al145": "As11 2.42, As12 2.42, Si27 3.05, Si28 3.05", "As11": "Al145 2.42, Si23 2.42, Si27 2.45"}, "loewdin_charges_e": {"Al145": 0.34, "As11": -0.2, "mean of all atoms": 0.04}, "moments_muB": {"cell": 1.0, "Al145": 0.46}, "gap_eV": {"r²SCAN+rVV10": 0.96, "HSE06-D3(BJ)": 1.16}, "band_edges_from_the_vacuum_eV": {"r²SCAN+rVV10": {"highest_filled": -5.1, "lowest_empty": -4.13}, "HSE06-D3(BJ)": {"highest_filled": -5.19, "lowest_empty": -4.03}}, "dipole_e_Å": -0.51, "positions_Å": "As11 7.40 7.67 15.20; As12 11.82 7.67 15.20; Si23 7.77 5.76 13.77; Si27 7.75 9.62 13.76; Si28 11.47 9.61 13.76; Al145 9.61 8.41 15.85"}, {"state": "Al in the top layer, and the As atom that it displaced as an adatom nearby", "formula": "AlSi₉₆As₁₆H₃₂", "forms_relaxed_by_dft": 8, "bonded_neighbours_Å": {"As145": "As8 2.43, As7 2.44", "Al11": "Si23 2.44, Si27 2.45, As12 2.48"}, "loewdin_charges_e": {"As145": 0.06, "Al11": 0.36, "mean of all atoms": 0.04}, "moments_muB": {"cell": 1.0, "As145": 0.69}, "gap_eV": {"r²SCAN+rVV10": 1.09, "HSE06-D3(BJ)": 1.52}, "band_edges_from_the_vacuum_eV": {"r²SCAN+rVV10": {"highest_filled": -5.68, "lowest_empty": -4.59}, "HSE06-D3(BJ)": {"highest_filled": -5.89, "lowest_empty": -4.37}}, "dipole_e_Å": -0.5, "positions_Å": "As7 7.52 3.70 15.22; As8 11.66 3.84 15.21; Al11 8.71 7.64 14.73; As12 11.13 7.69 15.23; Si23 7.70 5.61 13.81; Si27 7.80 9.73 13.82; As145 9.58 4.31 16.37"}]}, "notes_on_the_results": {"doubts": ["The slab is bonded otherwise in the state “Al in the top layer, and the As atom that it displaced as an adatom nearby” than in “Al as an adatom” (As7–As8 parted), so the energy between them includes that rebuilding."]}, "run_times": ["relaxations with the learned potential PET-MAD and D3(BJ), 2 runs (145 atoms): 288 to 535 s each on 8 vCPUs (AMD EPYC).", "r²SCAN+rVV10 relaxation in our DFT code, with the learned potential PET-MAD choosing the steps, 16 runs (145 atoms): 261 to 1,685 s each on 16 vCPUs (AMD EPYC, Intel Xeon).", "r²SCAN+rVV10 single point in our DFT code, with a search for lower electronic states, 16 runs (145 atoms): 136 to 406 s each on 16 vCPUs (AMD EPYC, Intel Xeon).", "rev-vdW-DF2 single point in our DFT code, with a search for lower electronic states, 2 runs (145 atoms): 114 to 160 s each on 16 vCPUs (AMD EPYC).", "RPBE single point in our DFT code, with a search for lower electronic states, 2 runs (145 atoms): 94 to 160 s each on 16 vCPUs (AMD EPYC).", "HSE06-D3(BJ) single point in our DFT code, with a search for lower electronic states (145 atoms): 649 s on 16 vCPUs (AMD EPYC).", "HSE06-D3(BJ) single point in our DFT code, with a search for lower electronic states (145 atoms): 34 s on one H100."]}